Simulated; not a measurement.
{"material": "amorphous Si₇₁Al₂₉ oxynitride with 37% N", "family": "silicate, aluminate and oxynitride glasses", "design": {"Al": 29, "Mg": 0, "Sr": 0, "La": 0, "Y": 0, "Sc": 0, "Ta": 0, "Ti": 0, "nitrogen": 37}, "nominal_atomic_percent": {"Si": 27.68, "Al": 11.3, "O": 38.44, "N": 22.58}, "method": "One small cell of this glass, which a learned potential quenched from the melt. r²SCAN in the DFT code relaxed the atoms without spin, in a cell whose volume the potential had set, and HSE06 was run on the result. A gap lies between a cell's highest filled and lowest empty levels at Γ, so tail and defect states count. The formation energy is from the elements' crystals and O₂ and N₂ molecules, with no correction. The quench is many orders of magnitude faster than any real melt's, and the glass has no hydrogen or pores, so a deposited film may be denser or lighter. This composition may crystallise, unmix or lose nitrogen when it is really melted.", "check_against_measurements": "None of these values has been checked against measurements.", "atoms_in_the_cell": {"Al": 9, "N": 19, "O": 31, "Si": 23}, "shows_crystalline_order": false, "formation_energy_ev_per_atom": -2.196, "r2scan_gap_ev": 3.784, "hse06_gap_ev": 4.725, "relaxation": {"converged": true, "steps": 6, "energy_change_ev": -0.092, "largest_force_left_ev_per_angstrom": 0.015}, "structure_from_the_learned_potential": {"cubic_cell_side_angstrom": 10.008, "positions_angstrom": {"Al": [[2.931, 3.704, 3.563], [1.018, 9.925, 1.646], [2.525, 2.51, 1.201], [4.146, 0.12, 6.598], [4.207, 4.82, 9.838], [4.738, 6.264, 2.558], [0.415, 7.171, 2.52], [2.335, 6.781, 7.52], [0.287, 6.486, 5.17]], "N": [[5.732, 3.744, 0.152], [3.517, 0.085, 8.315], [2.145, 2.43, 7.788], [1.829, 1.089, 0.394], [6.426, 5.49, 2.771], [0.465, 0.467, 5.551], [9.5, 2.463, 3.525], [4.484, 7.833, 3.427], [4.189, 8.889, 0.85], [1.957, 2.947, 4.904], [1.571, 8.069, 1.472], [9.087, 0.032, 1.936], [5.147, 5.473, 8.37], [5.481, 9.135, 5.795], [8.708, 7.207, 1.957], [6.88, 1.944, 2.126], [1.61, 0.484, 3.344], [6.14, 5.472, 5.64], [8.074, 9.63, 6.985]], "O": [[4.911, 0.461, 3.171], [1.577, 3.633, 2.307], [3.904, 6.844, 6.27], [2.766, 7.448, 9.031], [0.638, 0.142, 8.18], [2.943, 9.054, 5.404], [0.513, 5.507, 3.57], [5.432, 1.101, 0.063], [8.851, 5.708, 5.676], [5.875, 8.97, 8.61], [8.879, 4.526, 1.863], [0.715, 7.956, 4.132], [7.394, 7.098, 7.526], [7.277, 5.9, 0.196], [4.07, 1.687, 5.971], [7.627, 0.475, 4.329], [2.732, 3.815, 9.979], [1.111, 7.214, 6.457], [1.963, 5.149, 7.954], [5.742, 3.053, 4.21], [9.096, 2.105, 7.256], [0.115, 3.608, 9.185], [6.601, 8.853, 1.885], [4.131, 5.01, 3.727], [7.921, 2.13, 9.644], [7.596, 7.838, 4.999], [8.187, 8.688, 9.681], [3.804, 6.176, 1.04], [7.722, 4.242, 8.165], [3.819, 4.213, 6.323], [3.936, 2.676, 2.385]], "Si": [[6.51, 2.268, 0.461], [7.509, 6.513, 5.988], [7.789, 5.788, 1.756], [6.574, 4.873, 9.152], [5.051, 9.064, 2.34], [8.148, 8.712, 1.34], [7.422, 8.594, 8.248], [8.289, 1.204, 2.944], [2.033, 0.883, 8.705], [9.564, 0.538, 7.009], [4.336, 8.095, 5.097], [4.732, 9.762, 9.466], [1.445, 9.372, 4.631], [2.954, 7.699, 0.588], [8.731, 3.016, 8.542], [4.805, 5.432, 6.731], [2.968, 2.798, 6.304], [1.644, 3.786, 8.673], [7.17, 9.367, 5.466], [0.02, 4.001, 2.866], [0.863, 1.702, 4.355], [5.399, 1.992, 2.996], [5.826, 4.683, 4.137]]}}, "structure_relaxed_by_dft": {"cubic_cell_side_angstrom": 10.008, "positions_angstrom": {"Al": [[2.925, 3.712, 3.575], [1.032, 9.936, 1.649], [2.534, 2.507, 1.201], [4.15, 0.118, 6.614], [4.219, 4.796, 9.841], [4.746, 6.253, 2.554], [0.41, 7.177, 2.511], [2.277, 6.792, 7.537], [0.258, 6.51, 5.174]], "N": [[5.745, 3.739, 0.137], [3.517, 0.08, 8.323], [2.134, 2.419, 7.784], [1.834, 1.094, 0.393], [6.428, 5.475, 2.768], [0.48, 0.488, 5.56], [9.518, 2.45, 3.511], [4.515, 7.826, 3.429], [4.196, 8.878, 0.847], [1.946, 2.968, 4.912], [1.573, 8.072, 1.473], [9.1, 0.028, 1.937], [5.149, 5.469, 8.369], [5.48, 9.152, 5.786], [8.696, 7.207, 1.97], [6.886, 1.952, 2.131], [1.624, 0.488, 3.351], [6.123, 5.496, 5.632], [8.087, 9.631, 6.986]], "O": [[4.897, 0.47, 3.158], [1.582, 3.639, 2.307], [3.875, 6.831, 6.261], [2.761, 7.439, 9.036], [0.647, 0.122, 8.188], [2.936, 9.042, 5.406], [0.515, 5.509, 3.574], [5.444, 1.093, 0.058], [8.826, 5.699, 5.641], [5.893, 8.97, 8.611], [8.875, 4.515, 1.867], [0.687, 7.972, 4.129], [7.402, 7.11, 7.514], [7.265, 5.9, 0.198], [4.026, 1.664, 5.961], [7.63, 0.475, 4.325], [2.732, 3.809, 9.967], [1.049, 7.234, 6.486], [1.96, 5.134, 7.919], [5.723, 3.048, 4.224], [9.124, 2.11, 7.273], [0.112, 3.626, 9.192], [6.607, 8.88, 1.874], [4.128, 5.018, 3.731], [7.929, 2.129, 9.65], [7.603, 7.85, 4.989], [8.211, 8.676, 9.68], [3.803, 6.165, 1.046], [7.729, 4.232, 8.172], [3.849, 4.185, 6.322], [3.935, 2.687, 2.392]], "Si": [[6.518, 2.259, 0.458], [7.507, 6.531, 5.976], [7.795, 5.785, 1.747], [6.581, 4.871, 9.14], [5.06, 9.071, 2.336], [8.157, 8.716, 1.337], [7.437, 8.598, 8.256], [8.292, 1.198, 2.935], [2.033, 0.88, 8.711], [9.578, 0.542, 7.025], [4.329, 8.1, 5.096], [4.746, 9.752, 9.462], [1.439, 9.376, 4.634], [2.949, 7.697, 0.591], [8.739, 3.013, 8.553], [4.795, 5.437, 6.733], [2.956, 2.796, 6.308], [1.638, 3.781, 8.658], [7.183, 9.37, 5.469], [0.012, 3.998, 2.876], [0.871, 1.702, 4.355], [5.403, 1.994, 2.999], [5.822, 4.677, 4.14]]}}, "run_times": ["a learned potential's quench at 7 K/ps in LAMMPS, 4 melts to a run, 4 runs (400 to 403 atoms): 3,351 to 3,750 s each on 4 vCPUs (Intel Xeon).", "a learned potential's quench of 6 small cells in LAMMPS (82 atoms): 225 s on 4 vCPUs (AMD EPYC).", "r²SCAN relaxation, 6 runs (77 to 82 atoms): 11 to 77 s each on 16 vCPUs (AMD EPYC, Intel Xeon).", "r²SCAN single point, 6 runs (77 to 82 atoms): 6 to 16 s each on 16 vCPUs (AMD EPYC, Intel Xeon).", "HSE06 single point, 6 runs (77 to 82 atoms): 12 to 22 s each on 16 vCPUs (AMD EPYC, Intel Xeon)."]}